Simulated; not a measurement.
{"material": "P6₃mc ZnS(10-10) [4H polytype] on F-43m AlAs(110)", "family": "junctions of semiconductors and insulators", "design": {"substrate": "AlAs", "film": "ZnS P6_3mc", "fit": 1}, "method": "One abrupt interface between two stoichiometric slabs in vacuum, at 0 K, with the film strained to the substrate. Indices are on the axes of each space group's standard setting. Each crystal was relaxed beforehand in r²SCAN+rVV10 in VASP. The learned potential PET-MAD ranked its faces and endings, and with D3 chose the arrangement, and but for magnetic metals and some other magnets set the film's thinning and inner displacements and each slab's far face, which DFT holds as they are. r²SCAN+rVV10 in our DFT code (PAW, 480 eV, dipole correction) relaxed up to 6 Å on each side of the interface, and the same atoms of each slab alone, for up to three pairs of endings. The values are those of the pair with the highest work of separation less the cost of its two cuts, which is the potential's less what the bare slabs gain in DFT. Band edges are those of the unstrained bulk crystals in HSE06, plus any spin–orbit shift from r²SCAN in VASP, lined up by the atoms' potentials in each slab's middle, and followed to the interface along any field there.", "check_against_measurements": {"summary": "The valence offsets were compared with published measurements on 103 pairs, whatever face was measured, and the conduction offsets on 40, many of them derived from measured gaps. They were 0.91 and 0.93 eV off (root mean square). Half of the valence offsets were within 0.38 eV, but 19 missed by over 1 eV, and the worst by 3.9 eV. Sorted afterwards, those with a face that is said to be made neutral by a partly filled plane, or with a warning of a field, did no better than predicting no change, and those with a gap of over 6 eV were about 1.2 eV off. The work and the dipole are unchecked. About a fifth of the library was added after this comparison: most of its magnets, ordered alloys and semimetals, every crystal of over 24 atoms, and those with Pr, Nd or a noble gas.", "properties": {"valence offset": {"bar": "missed, with a mean error in a change of 0.92 eV, against a bar of 0.35 and 1.76 for predicting no change", "least_change_taken_as_resolved": "0.95 eV"}, "conduction offset": {"bar": "missed, with a mean error in a change of 0.70 eV, against a bar of 0.35 and 1.42 for predicting no change", "least_change_taken_as_resolved": "0.95 eV"}}}, "known_limit": "Our DFT code often warns that a k-mesh, which is shifted off Γ, lacks the crystal's symmetry. For 107 bulk crystals with that warning, the HSE06 gaps were within 0.1 eV of VASP's. Its effect on the slabs is untested.", "warnings": ["Nothing tests how far the two crystals would react in time, or whether this interface could be grown. Other faces, endings or oxygen contents can give very different values."], "caution": "Some of these results are doubtful; see the notes after them.", "substrate": {"formula": "AlAs", "space_group": "F-43m", "lattice_lengths_A": [5.667, 5.667, 5.667], "face": "(110)", "cells_in_the_ending": 1, "outer_planes_before_relaxing": "AlAs, AlAs at 2.0 Å", "on_the_relaxed_bare_face": "each element's outermost atom lies at a depth of 0.0 Å for As and 0.7 Å for Al", "hse06_gap_eV": 1.98, "r2scan_rvv10_gap_without_spin_orbit_coupling_eV": 1.76, "spin_orbit_coupling_included": true, "bare_ionisation_energy_eV": 5.74, "bare_electron_affinity_eV": 3.76}, "film": {"formula": "ZnS", "space_group": "P6_3mc", "lattice_lengths_A": [3.796, 3.796, 12.425], "face": "(10-10)", "cells_in_the_ending": 1, "outer_planes_before_relaxing": "ZnS, Zn₂S₂ at 1.1 Å, ZnS at 2.2 Å", "on_the_relaxed_bare_face": "each element's outermost atom lies at a depth of 0.0 Å for S and 0.7 Å for Zn", "note": "The lattice lengths are the unstrained crystal's, and the bare levels the strained film's.", "hse06_gap_eV": 3.44, "r2scan_rvv10_gap_without_spin_orbit_coupling_eV": 2.73, "spin_orbit_coupling_included": true, "bare_ionisation_energy_eV": 6.8, "bare_electron_affinity_eV": 3.36}, "fit": "3 cells of ZnS(10-10) on 6 of AlAs(110), with [1-210] along [001], in 136.3 Å² and 252 atoms; the film is strained by −0.5% and −3.2% in the plane and +1.5% along its normal", "values": {"valence_offset_eV": -0.65, "conduction_offset_eV": 0.81, "work_of_separation_J_per_m2": 0.53, "shortest_distance_across_A": 2.34, "interface_dipole_eV": 0.4, "alignment": "straddling (type I), with the lower conduction edge in AlAs and the higher valence edge in AlAs"}, "standard_errors": {}, "definitions": {"valence_offset_eV": "The film's valence edge less the substrate's.", "conduction_offset_eV": "The film's conduction edge less the substrate's.", "work_of_separation_J_per_m2": "The energy to part the interface into two relaxed slabs, with the film still strained.", "shortest_distance_across_A": "The shortest distance between an atom of the substrate and one of the film.", "interface_dipole_eV": "How far joining raises the film's levels against the substrate's, from where a common vacuum level puts them."}, "search": ["the learned potential PET-MAD, with D3's dispersion, relaxed 32 placings, and has a work of separation of 0.57 J/m² for this one", "AlAs ends, before relaxing and in one cell of its face, in AlAs, AlAs at 2.0 Å", "ZnS ends, before relaxing and in one cell of its face, in ZnS, Zn₂S₂ at 1.1 Å, ZnS at 2.2 Å", "this ZnS is the 4H polytype, with four planes of anions to a repeat"], "other_endings": [], "bonding": "shortest distance across 2.34 Å (S–Al, the film's atom first); contacts within 1.17 times their covalent radii and 0.7 Å of both atoms' shortest: S–Al 2.2 per nm² at 2.34–2.51 Å, Zn–As 3.7 per nm² at 2.42–2.67 Å", "structure": {"cell_A": [[0.0, 11.334, 0.0], [-12.022, 0.0, 0.0], [0.0, 0.0, 50.4]], "symbols": "Al As Al As Al As Al As Al As Al As Al As Al As Al As Al As Al As Al As Al As Al As Al As Al As Al As Al As Al As Al As Al As Al As Al As Al As Al As Al As Al As Al As Al As Al As Al As Al As Al As Al As Al As Al As Al As Al As Al As Al As Al As Al As Al As Al As Al As Al As Al As Al As Al As Al As Al As Al As Al As Al As Zn S Zn Zn S S Zn S Zn S Zn Zn S S Zn S Zn S Zn Zn S S Zn S Zn S Zn Zn S S Zn S Zn S Zn Zn S S Zn S Zn S Zn Zn S S Zn S Zn S Zn Zn S S Zn S Zn S Zn Zn S S Zn S Zn S Zn Zn S S Zn S Zn S Zn Zn S S Zn S Zn S Zn Zn S S Zn S Zn S Zn Zn S S Zn S Zn S Zn Zn S S Zn S Zn S Zn Zn S S Zn S Zn S Zn Zn S S Zn S Zn S Zn Zn S S Zn S Zn S Zn Zn S S Zn S Zn S Zn Zn S S Zn S", "substrate_atoms": 108, "positions_from_the_learned_potential_A": [[-8.02, 10.91, 7.32], [-6.01, 4.08, 6.64], [-6.01, 2.85, 8.76], [-8.02, 1.43, 8.88], [-8.01, 11.32, 10.88], [-6.01, 4.22, 10.84], [-6.01, 2.83, 12.86], [-8.01, 1.42, 12.86], [-8.01, 0.0, 14.86], [-6.01, 4.25, 14.86], [-6.01, 2.83, 16.87], [-8.01, 1.42, 16.87], [-8.05, 0.01, 18.92], [-6.07, 4.28, 18.81], [-6.16, 2.78, 20.71], [-8.01, 1.24, 21.12], [-7.9, 11.02, 23.21], [-6.19, 4.23, 22.56], [-8.02, 5.24, 7.32], [-6.01, 9.75, 6.64], [-6.01, 8.52, 8.76], [-8.02, 7.09, 8.88], [-8.01, 5.65, 10.88], [-6.01, 9.89, 10.84], [-6.01, 8.5, 12.86], [-8.01, 7.08, 12.86], [-8.01, 5.67, 14.86], [-6.01, 9.92, 14.86], [-6.01, 8.5, 16.87], [-8.01, 7.08, 16.87], [-8.05, 5.72, 18.92], [-6.05, 9.91, 18.9], [-6.0, 8.37, 20.81], [-8.08, 7.12, 21.06], [-8.04, 5.69, 23.1], [-5.74, 9.86, 22.75], [-4.01, 10.91, 7.32], [-2.01, 4.08, 6.64], [-2.0, 2.85, 8.76], [-4.01, 1.43, 8.88], [-4.01, 11.32, 10.88], [-2.0, 4.22, 10.84], [-2.0, 2.83, 12.86], [-4.01, 1.42, 12.86], [-4.01, 0.0, 14.86], [-2.0, 4.25, 14.86], [-2.0, 2.83, 16.87], [-4.01, 1.42, 16.87], [-4.03, 11.3, 18.8], [-1.96, 4.3, 18.81], [-1.98, 2.81, 20.7], [-4.05, 1.53, 20.67], [-3.92, 0.16, 22.58], [-2.04, 4.1, 22.72], [-4.01, 5.24, 7.32], [-2.01, 9.75, 6.64], [-2.0, 8.52, 8.76], [-4.01, 7.09, 8.88], [-4.01, 5.65, 10.88], [-2.0, 9.89, 10.84], [-2.0, 8.5, 12.86], [-4.01, 7.08, 12.86], [-4.01, 5.67, 14.86], [-2.0, 9.92, 14.86], [-2.0, 8.5, 16.87], [-4.01, 7.08, 16.87], [-4.02, 5.64, 18.84], [-1.99, 9.95, 18.81], [-2.05, 8.49, 20.72], [-3.99, 7.05, 20.86], [-4.11, 5.39, 22.63], [-1.95, 10.02, 22.58], [-0.0, 10.91, 7.32], [-10.02, 4.08, 6.64], [-10.02, 2.85, 8.76], [-0.0, 1.43, 8.88], [-12.02, 11.32, 10.88], [-10.02, 4.22, 10.84], [-10.02, 2.83, 12.86], [0.0, 1.42, 12.86], [0.0, 0.0, 14.86], [-10.02, 4.25, 14.86], [-10.02, 2.83, 16.87], [-12.02, 1.42, 16.87], [-11.98, 0.0, 18.82], [-9.97, 4.21, 18.97], [-9.89, 2.86, 21.06], [-11.92, 1.52, 20.78], [-11.85, 11.06, 22.31], [-10.1, 4.24, 23.2], [-0.0, 5.24, 7.32], [-10.02, 9.75, 6.64], [-10.02, 8.52, 8.76], [-0.0, 7.09, 8.88], [-12.02, 5.65, 10.88], [-10.02, 9.89, 10.84], [-10.02, 8.5, 12.86], [0.0, 7.08, 12.86], [0.0, 5.67, 14.86], [-10.02, 9.92, 14.86], [-10.02, 8.5, 16.87], [-12.02, 7.08, 16.87], [-11.95, 5.67, 18.84], [-10.02, 9.9, 18.93], [-10.02, 8.59, 21.02], [-12.01, 7.17, 20.84], [-0.05, 5.32, 22.33], [-10.06, 9.83, 23.3], [-8.55, 7.06, 43.04], [-10.57, 7.06, 43.76], [-11.34, 5.18, 42.66], [-5.27, 5.17, 41.85], [-1.57, 5.17, 42.53], [-7.41, 5.17, 42.46], [-1.89, 3.28, 41.35], [-4.32, 3.28, 41.19], [-8.24, 5.17, 40.16], [-10.5, 5.17, 40.32], [-11.11, 7.06, 39.1], [-5.13, 7.07, 39.0], [-1.39, 7.05, 39.06], [-7.42, 7.06, 39.1], [-2.09, 5.16, 37.96], [-4.39, 5.18, 37.95], [-8.1, 7.05, 36.87], [-10.4, 7.07, 36.88], [-11.11, 5.18, 35.75], [-5.1, 5.18, 35.74], [-1.38, 5.16, 35.75], [-7.39, 5.16, 35.74], [-2.09, 3.27, 34.62], [-4.39, 3.29, 34.61], [-8.1, 5.16, 33.53], [-10.4, 5.18, 33.54], [-11.11, 7.07, 32.41], [-5.1, 7.07, 32.4], [-1.38, 7.05, 32.41], [-7.39, 7.05, 32.4], [-2.09, 5.16, 31.28], [-4.39, 5.18, 31.27], [-8.1, 7.05, 30.19], [-10.4, 7.07, 30.2], [-11.13, 5.16, 29.12], [-5.06, 5.09, 29.05], [-1.4, 5.24, 29.08], [-7.38, 5.18, 29.06], [-2.18, 3.29, 28.16], [-4.4, 3.28, 27.8], [-8.05, 5.12, 26.86], [-10.38, 5.13, 26.92], [-11.25, 7.06, 26.27], [-5.43, 7.06, 25.83], [-1.38, 7.1, 25.65], [-7.66, 6.88, 25.29], [-2.01, 4.97, 25.02], [-4.25, 5.33, 24.96], [-8.55, 3.28, 43.04], [-10.57, 3.29, 43.76], [-11.34, 1.4, 42.66], [-5.27, 1.39, 41.85], [-1.57, 1.4, 42.53], [-7.41, 1.39, 42.46], [-1.89, 10.84, 41.35], [-4.32, 10.84, 41.19], [-8.24, 1.39, 40.16], [-10.5, 1.39, 40.32], [-11.11, 3.28, 39.1], [-5.13, 3.29, 39.0], [-1.39, 3.28, 39.06], [-7.42, 3.28, 39.1], [-2.09, 1.38, 37.96], [-4.39, 1.4, 37.95], [-8.1, 3.27, 36.87], [-10.4, 3.29, 36.88], [-11.11, 1.4, 35.75], [-5.1, 1.4, 35.74], [-1.38, 1.38, 35.75], [-7.39, 1.38, 35.74], [-2.09, 10.83, 34.62], [-4.39, 10.84, 34.61], [-8.1, 1.38, 33.53], [-10.4, 1.4, 33.54], [-11.11, 3.29, 32.41], [-5.1, 3.29, 32.4], [-1.38, 3.27, 32.41], [-7.39, 3.27, 32.4], [-2.09, 1.38, 31.28], [-4.39, 1.4, 31.27], [-8.1, 3.27, 30.19], [-10.4, 3.29, 30.2], [-11.07, 1.4, 29.0], [-5.07, 1.53, 29.07], [-1.34, 1.39, 29.13], [-7.38, 1.37, 29.1], [-2.1, 10.84, 28.11], [-4.4, 10.88, 28.01], [-8.11, 1.41, 26.95], [-10.41, 1.33, 26.71], [-10.74, 3.3, 25.44], [-5.57, 3.34, 24.7], [-1.06, 3.24, 26.07], [-7.56, 3.22, 25.74], [-2.16, 1.48, 25.33], [-4.27, 1.32, 24.56], [-8.55, 10.84, 43.04], [-10.57, 10.84, 43.76], [-11.34, 8.95, 42.66], [-5.27, 8.95, 41.85], [-1.57, 8.95, 42.53], [-7.41, 8.95, 42.46], [-1.89, 7.06, 41.35], [-4.32, 7.06, 41.19], [-8.24, 8.95, 40.16], [-10.5, 8.95, 40.32], [-11.11, 10.84, 39.1], [-5.13, 10.84, 39.0], [-1.39, 10.83, 39.06], [-7.42, 10.84, 39.1], [-2.09, 8.94, 37.96], [-4.39, 8.96, 37.95], [-8.1, 10.83, 36.87], [-10.4, 10.84, 36.88], [-11.11, 8.96, 35.75], [-5.1, 8.96, 35.74], [-1.38, 8.94, 35.75], [-7.39, 8.94, 35.74], [-2.09, 7.05, 34.62], [-4.39, 7.07, 34.61], [-8.1, 8.94, 33.53], [-10.4, 8.96, 33.54], [-11.11, 10.85, 32.41], [-5.1, 10.85, 32.4], [-1.38, 10.83, 32.41], [-7.39, 10.83, 32.4], [-2.09, 8.94, 31.28], [-4.39, 8.96, 31.27], [-8.1, 10.83, 30.19], [-10.4, 10.84, 30.2], [-11.12, 8.96, 29.15], [-5.16, 8.98, 29.11], [-1.39, 8.9, 29.07], [-7.44, 8.93, 28.92], [-2.2, 7.07, 27.91], [-4.5, 7.11, 27.93], [-8.09, 8.91, 26.63], [-10.37, 8.99, 26.93], [-11.07, 10.72, 25.57], [-5.19, 10.94, 25.89], [-1.36, 10.79, 25.91], [-7.48, 10.95, 25.58], [-2.27, 9.01, 24.67], [-4.72, 8.99, 24.68]], "relaxed_positions_A": [[-8.02, 10.91, 7.32], [-6.01, 4.08, 6.64], [-6.01, 2.85, 8.76], [-8.02, 1.43, 8.88], [-8.01, 11.32, 10.88], [-6.01, 4.22, 10.84], [-6.01, 2.83, 12.86], [-8.01, 1.42, 12.86], [-8.01, 0.0, 14.86], [-6.01, 4.25, 14.86], [-6.01, 2.83, 16.87], [-8.01, 1.42, 16.87], [-8.05, 0.03, 18.94], [-6.05, 4.28, 18.81], [-6.1, 2.78, 20.73], [-8.05, 1.34, 21.07], [-7.9, 11.02, 23.02], [-6.09, 4.2, 22.62], [-8.02, 5.24, 7.32], [-6.01, 9.75, 6.64], [-6.01, 8.52, 8.76], [-8.02, 7.09, 8.88], [-8.01, 5.65, 10.88], [-6.01, 9.89, 10.84], [-6.01, 8.5, 12.86], [-8.01, 7.08, 12.86], [-8.01, 5.67, 14.86], [-6.01, 9.92, 14.86], [-6.01, 8.5, 16.87], [-8.01, 7.08, 16.87], [-8.05, 5.71, 18.94], [-6.05, 9.94, 18.81], [-6.06, 8.52, 20.79], [-8.05, 7.07, 21.06], [-7.9, 5.71, 23.18], [-5.98, 9.69, 22.81], [-4.01, 10.91, 7.32], [-2.01, 4.08, 6.64], [-2.0, 2.85, 8.76], [-4.01, 1.43, 8.88], [-4.01, 11.32, 10.88], [-2.0, 4.22, 10.84], [-2.0, 2.83, 12.86], [-4.01, 1.42, 12.86], [-4.01, 0.0, 14.86], [-2.0, 4.25, 14.86], [-2.0, 2.83, 16.87], [-4.01, 1.42, 16.87], [-4.02, 11.31, 18.84], [-1.99, 4.27, 18.84], [-2.02, 2.77, 20.75], [-4.05, 1.42, 20.8], [-4.13, -0.12, 22.68], [-1.96, 4.16, 22.71], [-4.01, 5.24, 7.32], [-2.01, 9.75, 6.64], [-2.0, 8.52, 8.76], [-4.01, 7.09, 8.88], [-4.01, 5.65, 10.88], [-2.0, 9.89, 10.84], [-2.0, 8.5, 12.86], [-4.01, 7.08, 12.86], [-4.01, 5.67, 14.86], [-2.0, 9.92, 14.86], [-2.0, 8.5, 16.87], [-4.01, 7.08, 16.87], [-4.02, 5.66, 18.88], [-1.99, 9.94, 18.83], [-2.05, 8.49, 20.79], [-4.04, 7.1, 20.87], [-4.04, 5.45, 22.69], [-1.99, 9.94, 22.71], [-0.0, 10.91, 7.32], [-10.02, 4.08, 6.64], [-10.02, 2.85, 8.76], [-0.0, 1.43, 8.88], [-12.02, 11.32, 10.88], [-10.02, 4.22, 10.84], [-10.02, 2.83, 12.86], [0.0, 1.42, 12.86], [0.0, 0.0, 14.86], [-10.02, 4.25, 14.86], [-10.02, 2.83, 16.87], [-12.02, 1.42, 16.87], [-11.98, -0.0, 18.85], [-10.0, 4.24, 18.94], [-9.92, 2.92, 21.06], [-11.94, 1.53, 20.8], [-11.96, 11.06, 22.35], [-10.01, 4.26, 23.27], [-0.0, 5.24, 7.32], [-10.02, 9.75, 6.64], [-10.02, 8.52, 8.76], [-0.0, 7.09, 8.88], [-12.02, 5.65, 10.88], [-10.02, 9.89, 10.84], [-10.02, 8.5, 12.86], [0.0, 7.08, 12.86], [0.0, 5.67, 14.86], [-10.02, 9.92, 14.86], [-10.02, 8.5, 16.87], [-12.02, 7.08, 16.87], [-11.99, 5.67, 18.87], [-10.0, 9.89, 18.94], [-9.97, 8.57, 21.06], [-11.99, 7.18, 20.85], [0.04, 5.38, 22.41], [-10.08, 9.91, 23.28], [-8.32, 6.96, 43.13], [-10.35, 6.97, 43.85], [-11.11, 5.08, 42.75], [-5.04, 5.08, 41.93], [-1.35, 5.08, 42.62], [-7.19, 5.07, 42.54], [-1.66, 3.19, 41.43], [-4.1, 3.19, 41.28], [-8.01, 5.07, 40.25], [-10.27, 5.07, 40.4], [-10.89, 6.96, 39.19], [-4.91, 6.97, 39.09], [-1.17, 6.96, 39.15], [-7.2, 6.96, 39.19], [-1.87, 5.07, 38.04], [-4.17, 5.08, 38.03], [-7.88, 6.95, 36.96], [-10.18, 6.97, 36.96], [-10.88, 5.08, 35.83], [-4.87, 5.08, 35.83], [-1.16, 5.07, 35.84], [-7.17, 5.06, 35.83], [-1.87, 3.18, 34.71], [-4.17, 3.19, 34.7], [-7.88, 5.06, 33.62], [-10.18, 5.08, 33.63], [-10.88, 6.97, 32.5], [-4.87, 6.97, 32.49], [-1.16, 6.95, 32.5], [-7.17, 6.95, 32.49], [-1.87, 5.07, 31.37], [-4.17, 5.08, 31.36], [-7.88, 6.95, 30.28], [-10.18, 6.97, 30.29], [-10.91, 5.06, 29.21], [-4.84, 4.95, 29.15], [-1.17, 5.12, 29.16], [-7.15, 5.07, 29.15], [-1.95, 3.17, 28.21], [-4.18, 3.17, 27.89], [-7.77, 5.04, 26.92], [-10.11, 5.0, 27.03], [-10.94, 6.93, 26.33], [-5.15, 7.01, 26.0], [-1.06, 6.92, 25.71], [-7.42, 6.82, 25.37], [-1.9, 4.84, 25.1], [-4.12, 5.22, 25.02], [-8.32, 3.18, 43.13], [-10.35, 3.19, 43.85], [-11.11, 1.3, 42.75], [-5.04, 1.3, 41.93], [-1.35, 1.3, 42.62], [-7.19, 1.3, 42.54], [-1.66, 10.74, 41.43], [-4.1, 10.74, 41.28], [-8.01, 1.29, 40.25], [-10.27, 1.3, 40.4], [-10.89, 3.19, 39.19], [-4.91, 3.19, 39.09], [-1.17, 3.18, 39.15], [-7.2, 3.18, 39.19], [-1.87, 1.29, 38.04], [-4.17, 1.3, 38.03], [-7.88, 3.17, 36.96], [-10.18, 3.19, 36.96], [-10.88, 1.31, 35.83], [-4.87, 1.3, 35.83], [-1.16, 1.29, 35.84], [-7.17, 1.29, 35.83], [-1.87, 10.73, 34.71], [-4.17, 10.75, 34.7], [-7.88, 1.29, 33.62], [-10.18, 1.3, 33.63], [-10.88, 3.19, 32.5], [-4.87, 3.19, 32.49], [-1.16, 3.18, 32.5], [-7.17, 3.17, 32.49], [-1.87, 1.29, 31.37], [-4.17, 1.3, 31.36], [-7.88, 3.17, 30.28], [-10.18, 3.19, 30.29], [-10.84, 1.31, 29.07], [-4.86, 1.42, 29.16], [-1.11, 1.28, 29.22], [-7.17, 1.28, 29.19], [-1.9, 10.73, 28.16], [-4.2, 10.8, 28.12], [-7.84, 1.29, 27.0], [-10.16, 1.27, 26.8], [-10.57, 3.24, 25.55], [-5.4, 3.23, 24.73], [-0.9, 3.1, 26.08], [-7.38, 3.13, 25.79], [-2.06, 1.35, 25.34], [-4.16, 1.21, 24.61], [-8.32, 10.74, 43.13], [-10.35, 10.75, 43.85], [-11.11, 8.86, 42.75], [-5.04, 8.85, 41.93], [-1.35, 8.86, 42.62], [-7.19, 8.85, 42.54], [-1.66, 6.97, 41.43], [-4.1, 6.96, 41.28], [-8.01, 8.85, 40.25], [-10.27, 8.85, 40.4], [-10.89, 10.74, 39.19], [-4.91, 10.75, 39.09], [-1.17, 10.74, 39.15], [-7.2, 10.74, 39.19], [-1.87, 8.84, 38.04], [-4.17, 8.86, 38.03], [-7.88, 10.73, 36.96], [-10.18, 10.75, 36.96], [-10.88, 8.86, 35.83], [-4.87, 8.86, 35.83], [-1.16, 8.84, 35.84], [-7.17, 8.84, 35.83], [-1.87, 6.95, 34.71], [-4.17, 6.97, 34.7], [-7.88, 8.84, 33.62], [-10.18, 8.86, 33.63], [-10.88, 10.75, 32.5], [-4.87, 10.75, 32.49], [-1.16, 10.73, 32.5], [-7.17, 10.73, 32.49], [-1.87, 8.84, 31.37], [-4.17, 8.86, 31.36], [-7.88, 10.73, 30.28], [-10.18, 10.75, 30.29], [-10.9, 8.87, 29.22], [-4.91, 8.87, 29.17], [-1.17, 8.8, 29.15], [-7.21, 8.84, 29.0], [-1.96, 6.96, 27.96], [-4.24, 6.93, 28.13], [-7.83, 8.87, 26.68], [-10.13, 8.88, 27.01], [-10.82, 10.66, 25.74], [-5.0, 10.75, 25.96], [-1.09, 10.74, 25.98], [-7.29, 10.87, 25.59], [-1.97, 8.88, 24.89], [-4.16, 8.81, 25.18]], "largest_force_eV_per_A": 0.07}, "notes_on_the_results": {"warnings": ["The joined cell has rearranged, moving an atom of Zn in ZnS by 1.2 Å, and another search could end elsewhere."]}, "run_times": ["structure search with the learned potential PET-MAD and D3 (252 atoms): 571 s on 16 vCPUs (AMD EPYC).", "r²SCAN+rVV10 potentials and edges of a bulk crystal in our DFT code, 2 runs (2 to 8 atoms): 4 to 7 s each on 16 vCPUs (AMD EPYC).", "HSE06 band edges of a bulk crystal in our DFT code, 2 runs (2 to 8 atoms): 6 to 20 s each on 16 vCPUs (AMD EPYC, Intel Xeon).", "r²SCAN+rVV10 relaxation of a slab in our DFT code, 3 runs (108 to 252 atoms): 72 to 2,502 s each on 16 vCPUs (AMD EPYC).", "r²SCAN+rVV10 single point of a slab in our DFT code, 3 runs (108 to 252 atoms): 40 to 219 s each on 16 vCPUs (AMD EPYC)."]}